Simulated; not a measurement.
{"series": "The wires of Pd2Si (Fe2P type) along [2-1-10]", "what_changes": "the diameter, and with it the cross-section's shape and any surplus element", "about": "These values are gathered from the members' own records, and the series may have further members that aren't given here. A pair of members is compared in the methods that have both. The methods disagree on it if two put it in opposite orders, each by more than any stated margin, and it's otherwise too close to tell if one is within that margin. Signs are counted likewise. A percentage is null where the mean size is within the margin. Agreement between methods doesn't show that they're right.", "quantities": [{"quantity": "the ballistic conductance per area along [2-1-10], in 1/(fΩ m²)", "methods_and_checks": ["Plane-wave DFT in VASP, for perfect, free-standing cuts through the crystal, relaxed in r²SCAN in their shortest repeat, and scaled to each other method's lattice. PBEsol+SOC has spin–orbit coupling. Sizes are nominal. The ballistic conductance counts the open channels at 300 K, and isn't a resistivity. It hasn't been checked against measurements."], "members": [{"member": "0.47 nm, of Pd5Si3", "note": "An atom moved by 0.7 Å from the ideal cut, so this has partly rebuilt itself, and may no longer have the named faces or the crystal's packing. It has moments in r²SCAN, unlike the bulk in these runs. r²SCAN tends to overestimate a metal's moments, so they may be too large or spurious. The methods differ by over half on the largest moment, which is part of their spread. In r²SCAN the conductance changes by over half within 0.1 eV of the chemical potential, so a small error in the levels would move it much. In PBEsol two starts ended in different states of the spins. ", "r²SCAN": 0.513, "PBEsol": 0.909, "RPBE": 0.684, "PBEsol+SOC": 0.678}, {"member": "0.58 nm, of Pd8Si4", "note": "An atom moved by 0.7 Å from the ideal cut, so this has partly rebuilt itself, and may no longer have the named faces or the crystal's packing. In r²SCAN, PBEsol and RPBE it has a gap, so only thermal carriers conduct, and their number is very unsure, as these functionals usually underestimate gaps. The work function is then counted from within that gap.", "r²SCAN": 0.336, "PBEsol": 0.369, "RPBE": 0.336, "PBEsol+SOC": 0.349}, {"member": "0.87 nm, of Pd18Si9", "note": "An atom moved by 0.6 Å from the ideal cut, so this has partly rebuilt itself, and may no longer have the named faces or the crystal's packing. In r²SCAN, PBEsol, RPBE and PBEsol+SOC the conductance changes by over half within 0.1 eV of the chemical potential, so a small error in the levels would move it much.", "r²SCAN": 0.413, "PBEsol": 0.428, "RPBE": 0.383, "PBEsol+SOC": 0.42}, {"member": "0.96 nm, of Pd22Si11", "note": "An atom moved by 0.7 Å from the ideal cut, so this has partly rebuilt itself, and may no longer have the named faces or the crystal's packing. In PBEsol and RPBE the conductance changes by over half within 0.1 eV of the chemical potential, so a small error in the levels would move it much.", "r²SCAN": 0.36, "PBEsol": 0.366, "RPBE": 0.366, "PBEsol+SOC": 0.304}], "agreement": {"margin": 0.01, "all methods": {"on_each_member's_sign": {"agree": 4, "disagree": 0}, "on_each_pair's_order": {"agree": 5, "disagree": 1}}, "PBEsol against r²SCAN": {"on_each_member's_sign": {"agree": 4, "disagree": 0}, "on_each_pair's_order": {"agree": 5, "disagree": 0, "too_close_to_tell": 1}, "mean_difference": 0.113, "mean_absolute_difference_as_percent_of_the_mean_size": 27.7, "mean_absolute_difference_in_changes_between_members_as_percent_of_their_mean_size": 203.4}, "RPBE against r²SCAN": {"on_each_member's_sign": {"agree": 4, "disagree": 0}, "on_each_pair's_order": {"agree": 6, "disagree": 0}, "mean_difference": 0.0368, "mean_absolute_difference_as_percent_of_the_mean_size": 12.8, "mean_absolute_difference_in_changes_between_members_as_percent_of_their_mean_size": 104.3}, "PBEsol+SOC against r²SCAN": {"on_each_member's_sign": {"agree": 4, "disagree": 0}, "on_each_pair's_order": {"agree": 5, "disagree": 1}, "mean_difference": 0.0323, "mean_absolute_difference_as_percent_of_the_mean_size": 14.9, "mean_absolute_difference_in_changes_between_members_as_percent_of_their_mean_size": 114.6}}}, {"quantity": "the excess energy over the bulk and any surplus element, for the nominal surface, in J/m²", "methods_and_checks": ["Plane-wave DFT in VASP, for perfect, free-standing cuts through the crystal, relaxed in r²SCAN in their shortest repeat, and scaled to each other method's lattice. PBEsol+SOC has spin–orbit coupling. Sizes are nominal. The ballistic conductance counts the open channels at 300 K, and isn't a resistivity. It hasn't been checked against measurements."], "members": [{"member": "0.47 nm, of Pd5Si3", "note": "An atom moved by 0.7 Å from the ideal cut, so this has partly rebuilt itself, and may no longer have the named faces or the crystal's packing. It has moments in r²SCAN, unlike the bulk in these runs. r²SCAN tends to overestimate a metal's moments, so they may be too large or spurious. The methods differ by over half on the largest moment, which is part of their spread. In r²SCAN the conductance changes by over half within 0.1 eV of the chemical potential, so a small error in the levels would move it much. In PBEsol two starts ended in different states of the spins. ", "r²SCAN": 1.76, "PBEsol": 1.92, "RPBE": 1.31}, {"member": "0.58 nm, of Pd8Si4", "note": "An atom moved by 0.7 Å from the ideal cut, so this has partly rebuilt itself, and may no longer have the named faces or the crystal's packing. In r²SCAN, PBEsol and RPBE it has a gap, so only thermal carriers conduct, and their number is very unsure, as these functionals usually underestimate gaps. The work function is then counted from within that gap.", "r²SCAN": 1.7, "PBEsol": 1.88, "RPBE": 1.28}, {"member": "0.87 nm, of Pd18Si9", "note": "An atom moved by 0.6 Å from the ideal cut, so this has partly rebuilt itself, and may no longer have the named faces or the crystal's packing. In r²SCAN, PBEsol, RPBE and PBEsol+SOC the conductance changes by over half within 0.1 eV of the chemical potential, so a small error in the levels would move it much.", "r²SCAN": 1.69, "PBEsol": 1.88, "RPBE": 1.29}, {"member": "0.96 nm, of Pd22Si11", "note": "An atom moved by 0.7 Å from the ideal cut, so this has partly rebuilt itself, and may no longer have the named faces or the crystal's packing. In PBEsol and RPBE the conductance changes by over half within 0.1 eV of the chemical potential, so a small error in the levels would move it much.", "r²SCAN": 1.71, "PBEsol": 1.89, "RPBE": 1.31}], "agreement": {"margin": 0.03, "all methods": {"on_each_member's_sign": {"agree": 4, "disagree": 0}, "on_each_pair's_order": {"agree": 0, "disagree": 0, "too_close_to_tell": 6}}, "PBEsol against r²SCAN": {"on_each_member's_sign": {"agree": 4, "disagree": 0}, "on_each_pair's_order": {"agree": 2, "disagree": 0, "too_close_to_tell": 4}, "mean_difference": 0.177, "mean_absolute_difference_as_percent_of_the_mean_size": 10.3, "mean_absolute_difference_in_changes_between_members_as_percent_of_their_mean_size": 40.9}, "RPBE against r²SCAN": {"on_each_member's_sign": {"agree": 4, "disagree": 0}, "on_each_pair's_order": {"agree": 0, "disagree": 0, "too_close_to_tell": 6}, "mean_difference": -0.417, "mean_absolute_difference_as_percent_of_the_mean_size": 24.3, "mean_absolute_difference_in_changes_between_members_as_percent_of_their_mean_size": 77.3}}}]}